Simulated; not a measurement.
{"formula": "Cu3NiTi8S16", "space_group": "R3m", "property": "Bader charges", "method": {"name": "r²SCAN, with Bader's analysis of the density", "program": "our DFT code", "known_error": "In our tests on over 100 crystals, our DFT code's and VASP's mean charges of an element differed by 0.01 e in the median, and by about 0.3 e at most, in perchlorates, where our DFT code's match a calculation with all the electrons."}, "notes": ["A Bader charge is not an oxidation state: in a salt it's usually smaller, and in an alloy it also counts how the atoms share the space.", "Our own script averages the atoms' charges, and gives any maximum of the density on a bond between two like atoms of a non-metal or metalloid to those atoms.", "Electrons between the atoms, as in an electride, count as an atom's unless the density has a maximum there.", "The remaining notes are on the crystal's structure and ground state.", "Without a U, r²SCAN can turn an insulating sulfide or selenide with moments into a metal, as r²SCAN did GaV₄S₈ in our tests, though most such metals had no gap in HSE06 either."], "caution": "The crystal's structure or ground state is in some doubt; see the notes after the results.", "values": {"mean_charges_e": {"Cu": 0.62, "Ni": 0.55, "Ti": 1.79, "S": -1.05}, "mean_basin_volumes_Å3": {"Cu": 13.2, "Ni": 12.8, "Ti": 9.1, "S": 23.0}}, "structure": {"cell": {"a": 7.038, "c": 34.482}, "sites": [["Cu", "3a", 0, 0, 0], ["Cu", "3a", 0, 0, 0.1245], ["Cu", "3a", 0, 0, 0.4992], ["Ni", "3a", 0, 0, 0.6246], ["Ti", "3a", 0, 0, 0.3094], ["Ti", "3a", 0, 0, 0.814], ["Ti", "9b", 0.1682, 0.8318, 0.3949], ["Ti", "9b", 0.1688, 0.8312, 0.8965], ["S", "3a", 0, 0, 0.1896], ["S", "3a", 0, 0, 0.4343], ["S", "3a", 0, 0, 0.6878], ["S", "3a", 0, 0, 0.9349], ["S", "9b", 0.1598, 0.8402, 0.7696], ["S", "9b", 0.1646, 0.8354, 0.2701], ["S", "9b", 0.1726, 0.8274, 0.5217], ["S", "9b", 0.1739, 0.8261, 0.0209]], "relaxed_in": "r²SCAN", "starting_structure": "a guess, made by putting other elements into another crystal's structure, and relaxing or resizing it with learned potentials"}, "ground_state": {"method": "r²SCAN", "program": "our DFT code", "energy_above_hull_meV_per_atom": 0, "magnetic_order": "ferrimagnetic", "kind_of_order_is_decided_in_this_method": false}, "notes_on_the_results": {"notes": ["The remaining notes are on the crystal's structure and ground state.", "The magnetic order is undecided, since the lowest states are too close to rank with confidence. DFT often gives a metal weak moments that the real one lacks, so this one's may not be real."]}, "run_times": {"this_property": ["Our DFT code, r²SCAN single point with Bader charges (28 atoms, 196 k-points, spin-polarised): 2.1 min on 16 vCPUs (AMD EPYC)."]}}